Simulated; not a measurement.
{"title": "A molecule breaks one of its bonds on a bare surface (the etchant: NF₃; the surface: bare hexagonal La₂O₃(0001))", "sort": "a molecule breaks one of its bonds on a bare surface", "series": [{"series": "A molecule breaks one of its bonds on a bare surface (the surface: bare hexagonal La₂O₃(0001))", "what_changes": "the etchant", "here": "NF₃"}, {"series": "A molecule breaks one of its bonds on a bare surface (the etchant: NF₃)", "what_changes": "the surface and its site", "here": "bare hexagonal La₂O₃(0001)"}], "method": "The structures were to be converged with r²SCAN+rVV10 on a slab, in VASP 6.6.1, after any search for them with a learned potential.", "no_result": "The search hadn't ended after 137 DFT calculations. Nor did the potential find a product that holds together.", "run_times": ["search for the step's paths with the learned potential PET-MAD and D3(BJ) (94 atoms): 1,456 s on 16 vCPUs (Intel Xeon).", "starts for a second search with the learned potential PET-MAD and D3(BJ) (94 atoms): 453 s on 8 vCPUs (AMD EPYC).", "searches for saddles and their ends with a learned potential, and not DFT (94 atoms): 38 s on one shared H100.", "single points on a second search's paths with the learned potential PET-MAD and D3(BJ) (94 atoms): 61 s on 4 vCPUs (AMD EPYC).", "r²SCAN+rVV10 relaxation in VASP, with the learned potential PET-MAD choosing the steps, 3 runs (90 to 94 atoms): 772 to 4,615 s each on 32 vCPUs (AMD EPYC, Intel Xeon).", "r²SCAN+rVV10 single point in VASP, after a rough start in RPBE, 2 runs (90 to 94 atoms): 615 to 1,110 s each on 32 vCPUs (AMD EPYC, Intel Xeon).", "r²SCAN+rVV10 relaxation of a molecule in VASP, with the learned potential PET-MAD choosing the steps (4 atoms): 192 s on 8 vCPUs (AMD EPYC).", "r²SCAN+rVV10 single point of a molecule in VASP, after a rough start in RPBE (4 atoms): 182 s on 8 vCPUs (AMD EPYC).", "r²SCAN+rVV10 search for saddles and their ends in VASP, with the learned potential PET-MAD choosing the steps (94 atoms): 86,833 s on 32 vCPUs (AMD EPYC).", "search for the lowest product with the learned potential PET-MAD and D3(BJ) (94 atoms): 191 s on 16 vCPUs (Intel Xeon)."]}